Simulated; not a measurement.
{"formula": "MgIn2As2", "space_group": "P6_3/mmc", "property": "orbital make-up of the electronic states", "method": {"name": "r²SCAN, with Löwdin's projections of the states", "program": "our DFT code", "known_error": "In our tests on 61 crystals, our DFT code and VASP agreed within 0.05 eV on a centre and 1 point on a share nine times in ten, but another choice of orbitals often changes a share by 10 to 60% of itself, and typically moves a centre by 0.1 eV, or by 0.3 for an early metal's d and 0.7 for a metal's p."}, "notes": ["Our DFT code projects the states on free atoms' orbitals, made orthogonal by Löwdin's method, and our own script averages over energy, so counts and shares are approximate.", "A shell's centre is the mean energy of the middle 80% of its filled states, over all its element's atoms, and its marks are the means around their 10% and 90% points. Its count includes its share of the bonds, so a formally empty shell has one too.", "Energies are from the Fermi level, and states are counted down to −17 eV. A shell may have gaps between its marks, so its centre is a mean and needn't be a level. Weight in a distant band can pull a mark far out, and the centre too.", "Densities of states are of both spins, and are converged to about 5%, except beside narrow peaks and in dips. Those at the Fermi level are averaged over about 0.1 eV, so beside a steep edge they take in its tail.", "The rest of the states lies in shells that aren't named, such as most elements' outer s, or in no orbital, as between the atoms. Most metals' empty p shells aren't projected on, so their neighbours' counts and shares take in part of that weight.", "These states are calculated without spin–orbit coupling, which would split In 5p."], "structure": {"cell": {"a": 4.067, "c": 17.339}, "sites": [["Mg", "2a", 0, 0, 0], ["In", "4f", "1/3", "2/3", 0.169], ["As", "4f", "1/3", "2/3", 0.593]], "relaxed_in": "r²SCAN", "starting_structure": "a guess, made by putting other elements into another crystal's structure, and relaxing or resizing it with learned potentials"}, "values": {"filled_shells": {"In 5s": {"electrons_per_atom": 1.1, "centre_eV": -5.82, "lower_mark_eV": -10.3, "upper_mark_eV": -2.5}, "In 5p": {"electrons_per_atom": 1.7, "centre_eV": null, "lower_mark_eV": null, "upper_mark_eV": -1.3}, "As 4s": {"electrons_per_atom": 1.6, "centre_eV": -10.89, "lower_mark_eV": -12.3, "upper_mark_eV": -6.4}, "As 4p": {"electrons_per_atom": 4.2, "centre_eV": -2.91, "lower_mark_eV": -5.9, "upper_mark_eV": -1.1}}, "states_at_the_fermi_level_per_eV_per_atom": 0.073, "mean_states_per_eV_per_atom_in_ranges_from_the_fermi_level": {"−1.5 to 0 eV": 0.28, "−0.3 to 0 eV": 0.075, "0 to 0.3 eV": 0.059, "0 to 1.5 eV": 0.18}, "shares_at_the_fermi_level_percent": {"As 4p": 47, "In 5s": 19, "In 5p": 14, "As 4s": 3, "the rest": 16}, "states_at_the_fermi_level_per_eV_per_atom_of_its_element": {"In 5s": 0.036, "In 5p": 0.026, "As 4s": 0.006, "As 4p": 0.086}}, "ground_state": {"method": "r²SCAN", "program": "our DFT code", "energy_above_hull_meV_per_atom": 62, "magnetic_order": "none"}, "notes_on_the_results": {"notes": ["Part of In 5p lies far down, among the s bands, which pull its lower mark down to −11.2 eV, and can pull its centre too, which comes out at −4.36 eV, so neither is given as a value.", "Within 1.5 eV of the Fermi level the density of states, per eV and atom and averaged over about 0.1 eV, is highest (0.61) at the lower end of that range. Within 1.5 eV of the Fermi level it is lowest (0.055) at +0.25 eV."]}, "run_times": {"this_property": ["Our DFT code, r²SCAN single point with density of states (10 atoms, 300 k-points, 1,444-point k-mesh for the density of states): 16 s on 16 vCPUs (AMD EPYC)."]}}